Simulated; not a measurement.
{"series": "Diffusion of W in place of Al, with one Al vacancy, along grain boundaries of IrAl (CsCl type)", "what_changes": "the boundary", "about": "These values are gathered from the members' own records, and the series may have further members that aren't given here. A pair of members is compared in the methods that have both. The methods disagree on it if two put it in opposite orders, each by more than any stated margin, and it's otherwise too close to tell if one is within that margin. Signs are counted likewise. A percentage is null where the mean size is within the margin. Agreement between methods doesn't show that they're right.", "quantities": [{"quantity": "migration barrier in the easiest direction, in eV", "methods_and_checks": ["r²SCAN forms and saddles in the DFT code, from a learned potential's search, with the other methods as single points on those structures, scaled to their own lattices. They're at 0 K, with one defect in a small periodic cell. Each migration barrier counts from the lowest state in its own cell, so a boundary that binds the mover can have a higher one than the crystal and still carry more. A migration barrier leaves out the cost of forming the defect. Antisites weren't sought beside a guest, while one of the host's own defects stands for any small group that was found with that atom less or more. Too few measurements could be compared to pass or fail our migration barriers in conducting compounds. The mean error of r²SCAN was 1.56 eV for 3 loosely measured activation energies of guests in films of TiN (205% of their size, with all of ours too high). Such measurements disagree widely, and a film may have open gaps between its grains."], "members": [{"member": "Σ3 (112)[1-10] symmetric tilt boundary", "note": "For W in place of Al, with one Al vacancy, at the boundary: in this narrow cell it can travel through its periodic image, by a closed row of displaced atoms or by leaving a part of itself behind, which is no lone defect's route. Such forms, and the hops whose proposed paths do so, were set aside. For W in place of Al, with one Al vacancy, at the boundary: its route along [11-1] passes a form with an atom on another element's site, and such routes weren't sought systematically. For W in place of Al, with one Al vacancy, at the boundary: the final single point at its highest point along [11-1] is magnetic, which lowers it by 0.08 eV in r²SCAN, and it wasn't relaxed in that state.", "r²SCAN": 3.12, "PBEsol": 2.9, "RPBE": 2.79}, {"member": "Σ5 (310)[001] symmetric tilt boundary", "note": "For W in place of Al, with one Al vacancy, at the boundary: the final single point at its highest point along [001] is magnetic, which lowers it by 0.10 eV in r²SCAN, and it wasn't relaxed in that state.", "r²SCAN": 2.45, "PBEsol": 2.48, "RPBE": 2.23}, {"member": "Σ3 (111)[1-10] symmetric tilt boundary", "r²SCAN": 2.09, "PBEsol": 2.03, "RPBE": 1.8}], "agreement": {"margin": 0.05, "all methods": {"on_each_member's_sign": {"agree": 3, "disagree": 0}, "on_each_pair's_order": {"agree": 3, "disagree": 0}}, "PBEsol against r²SCAN": {"on_each_member's_sign": {"agree": 3, "disagree": 0}, "on_each_pair's_order": {"agree": 3, "disagree": 0}, "mean_difference": -0.0833, "mean_absolute_difference_as_percent_of_the_mean_size": 4.0, "mean_absolute_difference_in_changes_between_members_as_percent_of_their_mean_size": 24.3}, "RPBE against r²SCAN": {"on_each_member's_sign": {"agree": 3, "disagree": 0}, "on_each_pair's_order": {"agree": 3, "disagree": 0}, "mean_difference": -0.28, "mean_absolute_difference_as_percent_of_the_mean_size": 11.0, "mean_absolute_difference_in_changes_between_members_as_percent_of_their_mean_size": 10.7}}}, {"quantity": "segregation energy of the lowest state, in eV (negative where it's bound)", "methods_and_checks": ["r²SCAN forms and saddles in the DFT code, from a learned potential's search, with the other methods as single points on those structures, scaled to their own lattices. They're at 0 K, with one defect in a small periodic cell. Each migration barrier counts from the lowest state in its own cell, so a boundary that binds the mover can have a higher one than the crystal and still carry more. A migration barrier leaves out the cost of forming the defect. Antisites weren't sought beside a guest, while one of the host's own defects stands for any small group that was found with that atom less or more. Too few measurements could be compared to pass or fail our migration barriers in conducting compounds. The mean error of r²SCAN was 1.56 eV for 3 loosely measured activation energies of guests in films of TiN (205% of their size, with all of ours too high). Such measurements disagree widely, and a film may have open gaps between its grains. "], "members": [{"member": "Σ3 (112)[1-10] symmetric tilt boundary", "note": "For W in place of Al, with one Al vacancy, at the boundary: in this narrow cell it can travel through its periodic image, by a closed row of displaced atoms or by leaving a part of itself behind, which is no lone defect's route. Such forms, and the hops whose proposed paths do so, were set aside. For W in place of Al, with one Al vacancy, at the boundary: its route along [11-1] passes a form with an atom on another element's site, and such routes weren't sought systematically. For W in place of Al, with one Al vacancy, at the boundary: the final single point at its highest point along [11-1] is magnetic, which lowers it by 0.08 eV in r²SCAN, and it wasn't relaxed in that state.", "r²SCAN": -0.71, "PBEsol": -0.77, "RPBE": -0.68}, {"member": "Σ5 (310)[001] symmetric tilt boundary", "note": "For W in place of Al, with one Al vacancy, at the boundary: the final single point at its highest point along [001] is magnetic, which lowers it by 0.10 eV in r²SCAN, and it wasn't relaxed in that state."}, {"member": "Σ3 (111)[1-10] symmetric tilt boundary"}]}, {"quantity": "migration barrier in the easiest direction less the perfect crystal's, in eV", "methods_and_checks": ["r²SCAN forms and saddles in the DFT code, from a learned potential's search, with the other methods as single points on those structures, scaled to their own lattices. They're at 0 K, with one defect in a small periodic cell. Each migration barrier counts from the lowest state in its own cell, so a boundary that binds the mover can have a higher one than the crystal and still carry more. A migration barrier leaves out the cost of forming the defect. Antisites weren't sought beside a guest, while one of the host's own defects stands for any small group that was found with that atom less or more. Too few measurements could be compared to pass or fail our migration barriers in conducting compounds. The mean error of r²SCAN was 1.56 eV for 3 loosely measured activation energies of guests in films of TiN (205% of their size, with all of ours too high). Such measurements disagree widely, and a film may have open gaps between its grains."], "members": [{"member": "Σ3 (112)[1-10] symmetric tilt boundary", "note": "For W in place of Al, with one Al vacancy, at the boundary: in this narrow cell it can travel through its periodic image, by a closed row of displaced atoms or by leaving a part of itself behind, which is no lone defect's route. Such forms, and the hops whose proposed paths do so, were set aside. For W in place of Al, with one Al vacancy, at the boundary: its route along [11-1] passes a form with an atom on another element's site, and such routes weren't sought systematically. For W in place of Al, with one Al vacancy, at the boundary: the final single point at its highest point along [11-1] is magnetic, which lowers it by 0.08 eV in r²SCAN, and it wasn't relaxed in that state.", "r²SCAN": -0.93, "PBEsol": -1.07}, {"member": "Σ5 (310)[001] symmetric tilt boundary", "note": "For W in place of Al, with one Al vacancy, at the boundary: the final single point at its highest point along [001] is magnetic, which lowers it by 0.10 eV in r²SCAN, and it wasn't relaxed in that state.", "r²SCAN": -1.6, "PBEsol": -1.49, "RPBE": -1.37}, {"member": "Σ3 (111)[1-10] symmetric tilt boundary", "r²SCAN": -1.96, "PBEsol": -1.94, "RPBE": -1.8}]}, {"quantity": "activation energy of that mover's dilute flux in the easiest direction less the perfect crystal's, in eV (with the segregation energy counted)", "methods_and_checks": ["r²SCAN forms and saddles in the DFT code, from a learned potential's search, with the other methods as single points on those structures, scaled to their own lattices. They're at 0 K, with one defect in a small periodic cell. Each migration barrier counts from the lowest state in its own cell, so a boundary that binds the mover can have a higher one than the crystal and still carry more. A migration barrier leaves out the cost of forming the defect. Antisites weren't sought beside a guest, while one of the host's own defects stands for any small group that was found with that atom less or more. Too few measurements could be compared to pass or fail our migration barriers in conducting compounds. The mean error of r²SCAN was 1.56 eV for 3 loosely measured activation energies of guests in films of TiN (205% of their size, with all of ours too high). Such measurements disagree widely, and a film may have open gaps between its grains. "], "members": [{"member": "Σ3 (112)[1-10] symmetric tilt boundary", "note": "For W in place of Al, with one Al vacancy, at the boundary: in this narrow cell it can travel through its periodic image, by a closed row of displaced atoms or by leaving a part of itself behind, which is no lone defect's route. Such forms, and the hops whose proposed paths do so, were set aside. For W in place of Al, with one Al vacancy, at the boundary: its route along [11-1] passes a form with an atom on another element's site, and such routes weren't sought systematically. For W in place of Al, with one Al vacancy, at the boundary: the final single point at its highest point along [11-1] is magnetic, which lowers it by 0.08 eV in r²SCAN, and it wasn't relaxed in that state.", "r²SCAN": -1.64, "PBEsol": -1.84, "RPBE": -1.49}, {"member": "Σ5 (310)[001] symmetric tilt boundary", "note": "For W in place of Al, with one Al vacancy, at the boundary: the final single point at its highest point along [001] is magnetic, which lowers it by 0.10 eV in r²SCAN, and it wasn't relaxed in that state.", "r²SCAN": -3.1, "PBEsol": -2.99, "RPBE": -2.66}, {"member": "Σ3 (111)[1-10] symmetric tilt boundary", "r²SCAN": -2.78, "PBEsol": -2.72, "RPBE": -2.49}], "agreement": {"margin": 0.05, "all methods": {"on_each_member's_sign": {"agree": 3, "disagree": 0}, "on_each_pair's_order": {"agree": 3, "disagree": 0}}, "PBEsol against r²SCAN": {"on_each_member's_sign": {"agree": 3, "disagree": 0}, "on_each_pair's_order": {"agree": 3, "disagree": 0}, "mean_difference": -0.01, "mean_absolute_difference_as_percent_of_the_mean_size": 4.9, "mean_absolute_difference_in_changes_between_members_as_percent_of_their_mean_size": 21.2}, "RPBE against r²SCAN": {"on_each_member's_sign": {"agree": 3, "disagree": 0}, "on_each_pair's_order": {"agree": 3, "disagree": 0}, "mean_difference": 0.293, "mean_absolute_difference_as_percent_of_the_mean_size": 11.7, "mean_absolute_difference_in_changes_between_members_as_percent_of_their_mean_size": 19.9}}}]}